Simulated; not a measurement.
{"material": "Ta2AlC", "structure_type": "211 MAX phase", "space_group": "P6_3/mmc (194)", "method": "Plane-wave PAW DFT, on a perfect, fully ordered crystal. r²SCAN, PBEsol and RPBE each relaxed it at 0 K within its space group, and searched its primitive cell for a lower electronic or magnetic state. Each keeps its own lattice. The main method is r²SCAN, whose lattice and moments any further method takes, with no such search. Spin–orbit coupling is left out unless it's named. The values are thermal means at 295 K over the interpolated bands' Fermi surface, of both spins. ρλ is the resistivity times the mean free path if every state has the same path, and at equal specularity and reflection a lower one usually means that walls and grain boundaries cost less. Its mean is that of the mean conductivity. The ballistic conductance is per area of the named plane. Sheets are counted in the double-zone scheme where the space group sticks bands together. A separate HSE06 run did search for a lower state, and the doubts give its result. These values have no lab check of their own.", "conventional_cell_by_method": {"r²SCAN": {"a_A": 3.0756, "c_A": 13.9304}, "PBEsol": {"a_A": 3.0681, "c_A": 13.8511}, "RPBE": {"a_A": 3.1092, "c_A": 14.0318}}, "primitive_cell_in_r²SCAN": {"vectors_A": [[3.0756, 0.0, 0.0], [-1.5378, 2.6635, 0.0], [0.0, 0.0, 13.9304]], "fractional_sites": [["Ta", 0.3333, 0.6667, 0.5902], ["Ta", 0.6667, 0.3333, 0.4098], ["Ta", 0.6667, 0.3333, 0.0902], ["Ta", 0.3333, 0.6667, 0.9098], ["Al", 0.3333, 0.6667, 0.25], ["Al", 0.6667, 0.3333, 0.75], ["C", 0.0, 0.0, 0.0], ["C", 0.0, 0.0, 0.5]]}, "by_method": {"r²SCAN": {"rho_lambda_1e-16_ohm_m2": {"along a": 10.2, "along c": 46.2, "mean": 13.8}, "ballistic_conductance_1e15_S_m2": {"(0001)": 0.24, "(10-10)": 0.639, "(11-20)": 0.656, "(10-11)": 0.631, "mean over all planes": 0.543}, "area_of_both_spins_per_A2": 22.1, "mean_speed_1e5_m_s": 7.09, "states_per_eV_and_atom": 0.313}, "PBEsol": {"rho_lambda_1e-16_ohm_m2": {"along a": 9.91, "along c": 41.5, "mean": 13.3}, "ballistic_conductance_1e15_S_m2": {"(0001)": 0.262, "(10-10)": 0.665, "(11-20)": 0.676, "(10-11)": 0.657, "mean over all planes": 0.565}, "area_of_both_spins_per_A2": 23.0, "mean_speed_1e5_m_s": 6.6, "states_per_eV_and_atom": 0.349}, "RPBE": {"rho_lambda_1e-16_ohm_m2": {"along a": 10.2, "along c": 43.0, "mean": 13.7}, "ballistic_conductance_1e15_S_m2": {"(0001)": 0.254, "(10-10)": 0.644, "(11-20)": 0.655, "(10-11)": 0.636, "mean over all planes": 0.547}, "area_of_both_spins_per_A2": 22.3, "mean_speed_1e5_m_s": 6.42, "states_per_eV_and_atom": 0.361}, "r²SCAN with spin–orbit coupling": {"rho_lambda_1e-16_ohm_m2": {"along a": 10.4, "along c": 54.0, "mean": 14.3}, "ballistic_conductance_1e15_S_m2": {"(0001)": 0.214, "(10-10)": 0.622, "(11-20)": 0.642, "(10-11)": 0.614, "mean over all planes": 0.526}, "area_of_both_spins_per_A2": 21.4, "mean_speed_1e5_m_s": 6.8, "states_per_eV_and_atom": 0.391}, "LAK": {"rho_lambda_1e-16_ohm_m2": {"along a": 10.4, "along c": 48.5, "mean": 14.1}, "ballistic_conductance_1e15_S_m2": {"(0001)": 0.232, "(10-10)": 0.624, "(11-20)": 0.643, "(10-11)": 0.616, "mean over all planes": 0.53}, "area_of_both_spins_per_A2": 21.6, "mean_speed_1e5_m_s": 7.38, "states_per_eV_and_atom": 0.298}, "TASK": {"rho_lambda_1e-16_ohm_m2": {"along a": 10.4, "along c": 48.4, "mean": 14.0}, "ballistic_conductance_1e15_S_m2": {"(0001)": 0.232, "(10-10)": 0.628, "(11-20)": 0.648, "(10-11)": 0.621, "mean over all planes": 0.534}, "area_of_both_spins_per_A2": 21.8, "mean_speed_1e5_m_s": 7.66, "states_per_eV_and_atom": 0.288}, "HSE06": {"rho_lambda_1e-16_ohm_m2": {"along a": 10.2, "along c": 47.3, "mean": 13.9}, "ballistic_conductance_1e15_S_m2": {"(0001)": 0.236, "(10-10)": 0.637, "(11-20)": 0.654, "(10-11)": 0.629, "mean over all planes": 0.541}, "area_of_both_spins_per_A2": 22.0, "mean_speed_1e5_m_s": 7.99, "states_per_eV_and_atom": 0.274}}, "mean_rho_lambda": {"range_across_methods_as_percent_of_their_mean": 7.1, "over_copper's_in_the_same_functional": {"r²SCAN": 2.1, "PBEsol": 2.04, "RPBE": 1.98, "r²SCAN with spin–orbit coupling": 2.17, "LAK": 2.15, "TASK": 2.14, "HSE06": 2.11}}, "sheets_in_r²SCAN_at_0_K_with_at_least_1_percent_of_the_area": [{"copies": 1, "form": "open", "percent_of_the_area": 90.0, "mean_speed_1e5_m_s": 7.56}, {"copies": 1, "form": "open", "percent_of_the_area": 10.0, "mean_speed_1e5_m_s": 2.9}], "percent_of_the_projected_states_within_0.1_eV_of_the_Fermi_level_in_r²SCAN": {"Ta s": 1, "Ta p": 1, "Ta d": 85, "Al p": 6, "Al d": 1, "C p": 5}, "notes_on_the_results": {"doubts": ["In HSE06 the program warned of a possible lower state, with a gap or unpaired spins, though true metals can get that warning too. A search of the primitive cell found none."]}, "run_times": ["r²SCAN relaxation of the crystal, with a search for lower electronic states, in the DFT code (8 atoms): 62 s on 32 vCPUs (AMD EPYC).", "PBEsol relaxation of the crystal, with a search for lower electronic states, in the DFT code (8 atoms): 26 s on 32 vCPUs (AMD EPYC).", "RPBE relaxation of the crystal, with a search for lower electronic states, in the DFT code (8 atoms): 71 s on 32 vCPUs (AMD EPYC).", "r²SCAN Fermi surface, in the DFT code (8 atoms): 25 s on 16 vCPUs (AMD EPYC).", "PBEsol Fermi surface, in the DFT code (8 atoms): 17 s on 16 vCPUs (AMD EPYC).", "RPBE Fermi surface, in the DFT code (8 atoms): 11 s on 16 vCPUs (AMD EPYC).", "r²SCAN with spin–orbit coupling Fermi surface, in the DFT code (8 atoms): 55 s on 16 vCPUs (AMD EPYC).", "LAK Fermi surface, in the DFT code (8 atoms): 22 s on 16 vCPUs (AMD EPYC).", "TASK Fermi surface, in the DFT code (8 atoms): 21 s on 16 vCPUs (AMD EPYC).", "HSE06 Fermi surface, in the DFT code (8 atoms): 48 s on 16 vCPUs (AMD EPYC).", "HSE06 Fermi surface after a search for lower electronic states, in the DFT code (8 atoms): 216 s on 16 vCPUs (AMD EPYC)."]}